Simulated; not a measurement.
{"material": "Pbcm CaNb₂O₄(100) on Pa-3 RuSe₂(100)", "family": "junctions of semiconductors and insulators", "design": {"substrate": "RuSe2", "film": "CaNb2O4", "fit": 1}, "method": "One abrupt interface between two stoichiometric slabs in vacuum, at 0 K, with the film strained to the substrate. Indices are on the axes of each space group's standard setting. Each crystal was relaxed beforehand in r²SCAN+rVV10 in VASP. The learned potential PET-MAD ranked its faces and endings, and with D3 chose the arrangement, and but for magnetic metals and some other magnets set the film's thinning and inner displacements and each slab's far face, which DFT holds as they are. r²SCAN+rVV10 in our DFT code (PAW, 480 eV, dipole correction) relaxed up to 6 Å on each side of the interface, and the same atoms of each slab alone, for up to three pairs of endings. The values are those of the pair with the highest work of separation less the cost of its two cuts, which is the potential's less what the bare slabs gain in DFT. Band edges are those of the unstrained bulk crystals in HSE06, plus any spin–orbit shift from r²SCAN in VASP, lined up by the atoms' potentials in each slab's middle, and followed to the interface along any field there.", "check_against_measurements": {"summary": "The valence offsets were compared with published measurements on 103 pairs, whatever face was measured, and the conduction offsets on 40, many of them derived from measured gaps. They were 0.91 and 0.93 eV off (root mean square). Half of the valence offsets were within 0.38 eV, but 19 missed by over 1 eV, and the worst by 3.9 eV. Sorted afterwards, those with a face that is said to be made neutral by a partly filled plane, or with a warning of a field, did no better than predicting no change, and those with a gap of over 6 eV were about 1.2 eV off. The work and the dipole are unchecked. About a fifth of the library was added after this comparison: most of its magnets, ordered alloys and semimetals, every crystal of over 24 atoms, and those with Pr, Nd or a noble gas.", "properties": {"valence offset": {"bar": "missed, with a mean error in a change of 0.92 eV, against a bar of 0.35 and 1.76 for predicting no change", "least_change_taken_as_resolved": "0.95 eV"}, "conduction offset": {"bar": "missed, with a mean error in a change of 0.70 eV, against a bar of 0.35 and 1.42 for predicting no change", "least_change_taken_as_resolved": "0.95 eV"}}}, "warnings": ["Only those faces of CaNb₂O₄ that have small cells were tried, so it may have one of lower energy.", "Nothing tests how far the two crystals would react in time, or whether this interface could be grown. Other faces, endings or oxygen contents can give very different values."], "caution": "Some of these results are doubtful; see the notes after them.", "substrate": {"formula": "RuSe2", "space_group": "Pa-3", "lattice_lengths_A": [5.957, 5.957, 5.957], "face": "(100)", "cells_in_the_ending": 1, "outer_planes_before_relaxing": "Se₂, Ru₂ at 0.7 Å, Se₂ at 1.4 Å, Se₂ at 3.0 Å", "on_the_relaxed_bare_face": "each element's outermost atom lies at a depth of 0.0 Å for Se and 0.8 Å for Ru", "hse06_gap_eV": 1.23, "r2scan_rvv10_gap_without_spin_orbit_coupling_eV": 0.47, "spin_orbit_coupling_included": true, "bare_ionisation_energy_eV": 5.94, "bare_electron_affinity_eV": 4.71}, "film": {"formula": "CaNb2O4", "space_group": "Pbcm", "lattice_lengths_A": [5.048, 11.88, 5.831], "face": "(100)", "cells_in_the_ending": 1, "outer_planes_before_relaxing": "Nb₂, O₄ at 0.8 Å, Ca₂Nb₂ at 2.4 Å (the cut goes through a plane of O₈, and leaves it partly filled, with O₄)", "on_the_relaxed_bare_face": "each element's outermost atom lies at a depth of 0.0 Å for Nb, 0.7 Å for O and 2.4 Å for Ca", "note": "The lattice lengths are the unstrained crystal's, and the bare levels the strained film's.", "hse06_gap_eV": 2.09, "r2scan_rvv10_gap_without_spin_orbit_coupling_eV": 1.5, "spin_orbit_coupling_included": true, "bare_ionisation_energy_eV": 4.17, "bare_electron_affinity_eV": 2.08}, "fit": "1 cell of CaNb₂O₄(100) on 2 of RuSe₂(100), with [001] along [010], in 71.0 Å² and 236 atoms; the film is strained by +2.2% and +0.3% in the plane and −0.6% along its normal", "values": {"valence_offset_eV": 0.8, "conduction_offset_eV": 1.67, "work_of_separation_J_per_m2": 1.16, "shortest_distance_across_A": 2.64, "interface_dipole_eV": -0.97, "alignment": "staggered (type II), with the lower conduction edge in RuSe₂ and the higher valence edge in CaNb₂O₄"}, "standard_errors": {}, "definitions": {"valence_offset_eV": "The film's valence edge less the substrate's.", "conduction_offset_eV": "The film's conduction edge less the substrate's.", "work_of_separation_J_per_m2": "The energy to part the interface into two relaxed slabs, with the film still strained.", "shortest_distance_across_A": "The shortest distance between an atom of the substrate and one of the film.", "interface_dipole_eV": "How far joining raises the film's levels against the substrate's, from where a common vacuum level puts them."}, "search": ["the learned potential PET-MAD, with D3's dispersion, relaxed 32 placings of 2 pairs of endings, and has a work of separation of 1.35 J/m² for this one", "RuSe₂ ends, before relaxing and in one cell of its face, in Se₂, Ru₂ at 0.7 Å, Se₂ at 1.4 Å, Se₂ at 3.0 Å", "CaNb₂O₄ ends, before relaxing and in one cell of its face, in Nb₂, O₄ at 0.8 Å, Ca₂Nb₂ at 2.4 Å (the cut goes through a plane of O₈, and leaves it partly filled, with O₄)"], "other_endings": ["in the same DFT with CaNb₂O₄ ending in Nb₂, O₄ at 0.8 Å, Ca₂ at 1.8 Å, Nb₂ at 2.5 Å (the cut goes through a plane of O₈, and leaves it partly filled, with O₄), which ranks 0.13 J/m² behind: valence offset +1.08 eV, conduction offset +1.95 eV, dipole −1.57 eV and work of separation 1.26 J/m², with a bare ionisation energy of 3.29 eV for CaNb₂O₄ and Nb–Se nearest across (its joined cell's furthest atom, of Se, moved 0.26 Å; less sure, for a field in a slab, charge in r²SCAN's own bands and states deep in a bare slab's gap)"], "bonding": "shortest distance across 2.64 Å (Nb–Se, the film's atom first); contacts within 1.17 times their covalent radii and 0.7 Å of both atoms' shortest: Nb–Se 5.6 per nm² at 2.64–3.27 Å, Nb–Ru 2.8 per nm² at 2.75–3.22 Å", "structure": {"cell_A": [[5.957, 0.0, 0.0], [0.0, 11.914, 0.0], [0.0, 0.0, 64.0]], "symbols": "Se Se Ru Ru Se Se Se Se Ru Ru Se Se Se Se Ru Ru Se Se Se Se Ru Ru Se Se Se Se Ru Ru Se Se Se Se Ru Ru Se Se Se Se Ru Ru Se Se Se Se Ru Ru Se Se Se Se Ru Ru Se Se Se Se Ru Ru Se Se Se Se Ru Ru Se Se Se Se Ru Ru Se Se Se Se Ru Ru Se Se Se Se Ru Ru Se Se Se Se Ru Ru Se Se Se Se Ru Ru Se Se Nb Nb O O O O Ca Ca Nb Nb O O O O O O O O Nb Nb Ca Ca Nb Nb O O O O O O O O Nb Nb Ca Ca Nb Nb O O O O O O O O Nb Nb Ca Ca Nb Nb O O O O O O O O Nb Nb Ca Ca Nb Nb O O O O O O O O Nb Nb Ca Ca Nb Nb O O O O O O O O Nb Nb Ca Ca Nb Nb O O O O O O O O Nb Nb Ca Ca Nb Nb O O O O O O O O Nb Nb Ca Ca Nb Nb O O O O O O O O Nb Nb Ca Ca O O O O Nb Nb", "substrate_atoms": 96, "positions_from_the_learned_potential_A": [[3.71, 3.69, 6.81], [5.23, 0.7, 6.81], [5.89, 2.89, 7.63], [3.05, 11.82, 7.63], [2.26, 2.22, 8.14], [0.72, 5.19, 8.14], [3.7, 5.23, 9.78], [5.24, 2.26, 9.78], [0.0, 0.01, 10.47], [2.98, 2.98, 10.47], [2.25, 0.73, 11.19], [0.73, 3.71, 11.19], [3.69, 3.69, 12.74], [5.24, 0.71, 12.74], [0.0, 2.98, 13.46], [2.98, 0.0, 13.46], [2.26, 2.26, 14.17], [0.71, 5.24, 14.17], [3.69, 5.24, 15.72], [5.24, 2.26, 15.72], [0.0, 0.0, 16.43], [2.98, 2.98, 16.43], [2.26, 0.71, 17.15], [0.71, 3.69, 17.15], [3.69, 3.69, 18.7], [5.24, 0.71, 18.7], [0.0, 2.98, 19.41], [2.98, 0.0, 19.41], [2.26, 2.26, 20.13], [0.71, 5.24, 20.13], [3.69, 5.24, 21.68], [5.24, 2.26, 21.68], [0.0, 0.0, 22.39], [2.98, 2.98, 22.39], [2.26, 0.71, 23.1], [0.71, 3.69, 23.1], [3.7, 3.72, 24.67], [5.24, 0.74, 24.66], [0.0, 2.99, 25.4], [2.98, 0.01, 25.36], [2.26, 2.28, 26.05], [0.72, 5.24, 26.1], [3.69, 5.23, 27.75], [5.2, 2.25, 27.75], [5.9, 11.85, 28.3], [2.9, 2.96, 28.24], [2.18, 0.78, 28.86], [0.69, 3.73, 29.14], [3.71, 9.64, 6.81], [5.23, 6.66, 6.81], [5.89, 8.84, 7.63], [3.05, 5.87, 7.63], [2.26, 8.17, 8.14], [0.72, 11.15, 8.14], [3.7, 11.19, 9.78], [5.24, 8.21, 9.78], [0.0, 5.96, 10.47], [2.98, 8.94, 10.47], [2.25, 6.69, 11.19], [0.73, 9.67, 11.19], [3.69, 9.65, 12.74], [5.24, 6.67, 12.74], [0.0, 8.94, 13.46], [2.98, 5.96, 13.46], [2.26, 8.22, 14.17], [0.71, 11.2, 14.17], [3.69, 11.2, 15.72], [5.24, 8.22, 15.72], [0.0, 5.96, 16.43], [2.98, 8.94, 16.43], [2.26, 6.67, 17.15], [0.71, 9.65, 17.15], [3.69, 9.65, 18.7], [5.24, 6.67, 18.7], [0.0, 8.94, 19.41], [2.98, 5.96, 19.41], [2.26, 8.22, 20.13], [0.71, 11.2, 20.13], [3.69, 11.2, 21.68], [5.24, 8.22, 21.68], [0.0, 5.96, 22.39], [2.98, 8.94, 22.39], [2.26, 6.67, 23.1], [0.71, 9.65, 23.1], [3.71, 9.66, 24.64], [5.23, 6.68, 24.67], [0.01, 8.94, 25.38], [2.97, 5.97, 25.41], [2.26, 8.21, 26.06], [0.71, 11.21, 26.04], [3.72, 11.1, 27.62], [5.23, 8.14, 27.7], [0.06, 5.9, 28.26], [2.98, 8.89, 28.21], [2.25, 6.71, 29.13], [0.84, 9.66, 28.97], [3.88, 5.64, 57.19], [0.9, 5.64, 57.19], [2.39, 6.91, 56.58], [5.37, 4.36, 56.59], [2.39, 4.31, 56.56], [5.37, 6.97, 56.56], [2.39, 2.55, 54.87], [5.37, 8.72, 54.87], [2.39, 5.67, 54.85], [5.37, 5.6, 54.85], [0.89, 1.02, 54.01], [3.89, 1.02, 54.01], [0.91, 10.25, 54.01], [3.87, 10.25, 54.01], [0.92, 4.31, 54.03], [3.86, 4.31, 54.03], [0.88, 6.96, 54.03], [3.9, 6.96, 54.03], [5.37, 11.54, 53.26], [2.39, 11.64, 53.26], [5.37, 2.68, 53.11], [2.39, 8.59, 53.11], [3.88, 5.64, 52.32], [0.9, 5.63, 52.32], [5.37, 0.93, 51.61], [2.4, 10.34, 51.61], [5.37, 10.3, 51.6], [2.39, 0.97, 51.59], [2.39, 6.94, 51.52], [5.37, 4.33, 51.52], [2.39, 4.37, 51.5], [5.37, 6.9, 51.49], [3.88, 11.59, 50.78], [0.9, 11.59, 50.78], [2.39, 2.61, 49.99], [5.37, 8.66, 50.0], [2.39, 5.68, 49.85], [5.37, 5.58, 49.85], [0.88, 1.01, 49.08], [3.91, 1.01, 49.08], [0.93, 10.25, 49.09], [3.86, 10.25, 49.09], [0.93, 4.3, 49.01], [3.86, 4.3, 49.01], [0.87, 6.97, 49.01], [3.91, 6.97, 49.01], [5.37, 11.54, 48.25], [2.39, 11.64, 48.25], [5.37, 2.7, 48.1], [2.39, 8.57, 48.1], [3.88, 5.63, 47.32], [0.9, 5.63, 47.32], [5.37, 0.94, 46.61], [2.39, 10.32, 46.61], [5.37, 10.29, 46.57], [2.39, 0.98, 46.56], [2.39, 6.94, 46.51], [5.37, 4.33, 46.51], [2.39, 4.37, 46.47], [5.37, 6.9, 46.47], [3.88, 11.59, 45.76], [0.9, 11.59, 45.76], [2.39, 2.61, 44.97], [5.37, 8.66, 44.98], [2.39, 5.68, 44.83], [5.37, 5.58, 44.83], [0.88, 1.01, 44.06], [3.91, 1.01, 44.06], [0.93, 10.25, 44.07], [3.86, 10.25, 44.07], [0.93, 4.3, 43.99], [3.86, 4.3, 43.99], [0.87, 6.97, 43.99], [3.91, 6.97, 43.99], [5.37, 11.54, 43.23], [2.39, 11.64, 43.23], [5.37, 2.7, 43.08], [2.39, 8.57, 43.08], [3.88, 5.63, 42.3], [0.9, 5.63, 42.3], [5.37, 0.94, 41.59], [2.39, 10.32, 41.59], [5.37, 10.29, 41.55], [2.39, 0.98, 41.54], [2.39, 6.94, 41.49], [5.37, 4.33, 41.49], [2.39, 4.37, 41.45], [5.37, 6.9, 41.45], [3.88, 11.59, 40.74], [0.9, 11.59, 40.74], [2.39, 2.61, 39.95], [5.37, 8.66, 39.96], [2.39, 5.68, 39.81], [5.37, 5.58, 39.81], [0.88, 1.01, 39.04], [3.91, 1.01, 39.04], [0.93, 10.25, 39.05], [3.86, 10.25, 39.05], [0.93, 4.3, 38.97], [3.86, 4.3, 38.97], [0.87, 6.97, 38.97], [3.91, 6.97, 38.97], [5.37, 11.54, 38.21], [2.39, 11.64, 38.21], [5.37, 2.7, 38.06], [2.39, 8.57, 38.06], [3.88, 5.63, 37.28], [0.9, 5.63, 37.28], [5.37, 0.94, 36.58], [2.39, 10.32, 36.57], [5.37, 10.28, 36.55], [2.39, 0.98, 36.55], [2.39, 6.92, 36.46], [5.37, 4.34, 36.46], [2.4, 4.38, 36.43], [5.37, 6.88, 36.43], [3.87, 11.59, 35.75], [0.9, 11.59, 35.75], [2.4, 2.63, 34.93], [5.37, 8.64, 34.92], [2.39, 5.69, 34.79], [5.37, 5.58, 34.79], [0.86, 1.0, 34.08], [3.9, 1.01, 34.08], [0.91, 10.26, 34.05], [3.85, 10.26, 34.07], [0.91, 4.3, 34.03], [3.88, 4.3, 34.03], [0.9, 6.97, 34.02], [3.88, 6.98, 34.03], [5.35, 11.57, 33.24], [2.38, 11.62, 33.27], [5.39, 2.8, 33.03], [2.41, 8.48, 33.03], [5.32, 0.97, 31.59], [2.43, 10.35, 31.6], [5.28, 10.4, 31.56], [2.38, 0.95, 31.67], [3.85, 11.66, 30.75], [0.9, 11.59, 30.83]], "relaxed_positions_A": [[3.71, 3.69, 6.81], [5.23, 0.7, 6.81], [5.89, 2.89, 7.63], [3.05, 11.82, 7.63], [2.26, 2.22, 8.14], [0.72, 5.19, 8.14], [3.7, 5.23, 9.78], [5.24, 2.26, 9.78], [0.0, 0.01, 10.47], [2.98, 2.98, 10.47], [2.25, 0.73, 11.19], [0.73, 3.71, 11.19], [3.69, 3.69, 12.74], [5.24, 0.71, 12.74], [0.0, 2.98, 13.46], [2.98, 0.0, 13.46], [2.26, 2.26, 14.17], [0.71, 5.24, 14.17], [3.69, 5.24, 15.72], [5.24, 2.26, 15.72], [0.0, 0.0, 16.43], [2.98, 2.98, 16.43], [2.26, 0.71, 17.15], [0.71, 3.69, 17.15], [3.69, 3.69, 18.7], [5.24, 0.71, 18.7], [0.0, 2.98, 19.41], [2.98, 0.0, 19.41], [2.26, 2.26, 20.13], [0.71, 5.24, 20.13], [3.69, 5.24, 21.68], [5.24, 2.26, 21.68], [0.0, 0.0, 22.39], [2.98, 2.98, 22.39], [2.26, 0.71, 23.1], [0.71, 3.69, 23.1], [3.7, 3.7, 24.64], [5.25, 0.72, 24.64], [-0.0, 2.98, 25.38], [2.99, -0.0, 25.35], [2.25, 2.26, 26.05], [0.71, 5.23, 26.08], [3.69, 5.21, 27.69], [5.2, 2.24, 27.69], [5.9, 11.85, 28.33], [2.93, 2.94, 28.22], [2.2, 0.78, 28.88], [0.72, 3.72, 29.08], [3.71, 9.64, 6.81], [5.23, 6.66, 6.81], [5.89, 8.84, 7.63], [3.05, 5.87, 7.63], [2.26, 8.17, 8.14], [0.72, 11.15, 8.14], [3.7, 11.19, 9.78], [5.24, 8.21, 9.78], [0.0, 5.96, 10.47], [2.98, 8.94, 10.47], [2.25, 6.69, 11.19], [0.73, 9.67, 11.19], [3.69, 9.65, 12.74], [5.24, 6.67, 12.74], [0.0, 8.94, 13.46], [2.98, 5.96, 13.46], [2.26, 8.22, 14.17], [0.71, 11.2, 14.17], [3.69, 11.2, 15.72], [5.24, 8.22, 15.72], [0.0, 5.96, 16.43], [2.98, 8.94, 16.43], [2.26, 6.67, 17.15], [0.71, 9.65, 17.15], [3.69, 9.65, 18.7], [5.24, 6.67, 18.7], [0.0, 8.94, 19.41], [2.98, 5.96, 19.41], [2.26, 8.22, 20.13], [0.71, 11.2, 20.13], [3.69, 11.2, 21.68], [5.24, 8.22, 21.68], [0.0, 5.96, 22.39], [2.98, 8.94, 22.39], [2.26, 6.67, 23.1], [0.71, 9.65, 23.1], [3.7, 9.65, 24.63], [5.23, 6.67, 24.64], [0.01, 8.93, 25.37], [2.97, 5.96, 25.38], [2.26, 8.21, 26.06], [0.71, 11.2, 26.05], [3.73, 11.11, 27.59], [5.21, 8.14, 27.63], [0.03, 5.9, 28.24], [2.98, 8.88, 28.21], [2.24, 6.71, 29.07], [0.85, 9.68, 29.01], [3.88, 5.64, 57.25], [0.9, 5.64, 57.25], [2.39, 6.91, 56.64], [5.37, 4.37, 56.65], [2.39, 4.31, 56.61], [5.37, 6.97, 56.61], [2.39, 2.56, 54.93], [5.37, 8.72, 54.92], [2.39, 5.67, 54.9], [5.37, 5.61, 54.9], [0.89, 1.03, 54.07], [3.88, 1.03, 54.07], [0.91, 10.25, 54.07], [3.87, 10.26, 54.07], [0.92, 4.32, 54.09], [3.86, 4.32, 54.09], [0.88, 6.97, 54.08], [3.9, 6.97, 54.08], [5.37, 11.55, 53.31], [2.39, 11.64, 53.31], [5.37, 2.69, 53.16], [2.39, 8.59, 53.16], [3.88, 5.64, 52.38], [0.9, 5.64, 52.38], [5.37, 0.94, 51.67], [2.39, 10.34, 51.67], [5.37, 10.3, 51.65], [2.39, 0.98, 51.65], [2.39, 6.94, 51.57], [5.37, 4.34, 51.58], [2.39, 4.37, 51.56], [5.37, 6.9, 51.55], [3.88, 11.6, 50.83], [0.9, 11.6, 50.83], [2.39, 2.61, 50.05], [5.37, 8.66, 50.05], [2.39, 5.69, 49.9], [5.37, 5.59, 49.9], [0.87, 1.02, 49.14], [3.9, 1.02, 49.14], [0.93, 10.26, 49.14], [3.85, 10.26, 49.14], [0.93, 4.3, 49.07], [3.85, 4.3, 49.07], [0.87, 6.97, 49.06], [3.9, 6.97, 49.06], [5.37, 11.55, 48.31], [2.39, 11.65, 48.31], [5.37, 2.71, 48.16], [2.39, 8.57, 48.15], [3.88, 5.64, 47.37], [0.9, 5.64, 47.37], [5.36, 0.95, 46.66], [2.39, 10.33, 46.66], [5.37, 10.29, 46.62], [2.39, 0.98, 46.62], [2.39, 6.94, 46.56], [5.37, 4.34, 46.57], [2.39, 4.37, 46.53], [5.36, 6.9, 46.52], [3.88, 11.6, 45.81], [0.9, 11.6, 45.81], [2.39, 2.61, 45.03], [5.37, 8.66, 45.03], [2.39, 5.69, 44.88], [5.37, 5.59, 44.88], [0.87, 1.02, 44.12], [3.9, 1.02, 44.12], [0.93, 10.26, 44.12], [3.85, 10.26, 44.12], [0.93, 4.3, 44.05], [3.85, 4.3, 44.05], [0.87, 6.97, 44.04], [3.9, 6.97, 44.04], [5.37, 11.55, 43.29], [2.39, 11.65, 43.29], [5.37, 2.71, 43.14], [2.39, 8.57, 43.14], [3.88, 5.64, 42.35], [0.9, 5.64, 42.35], [5.36, 0.95, 41.64], [2.39, 10.33, 41.64], [5.37, 10.29, 41.6], [2.39, 0.98, 41.6], [2.39, 6.94, 41.54], [5.37, 4.34, 41.55], [2.39, 4.37, 41.51], [5.36, 6.9, 41.5], [3.88, 11.6, 40.79], [0.9, 11.6, 40.79], [2.39, 2.61, 40.01], [5.37, 8.66, 40.01], [2.39, 5.69, 39.86], [5.37, 5.59, 39.86], [0.87, 1.02, 39.1], [3.9, 1.02, 39.1], [0.93, 10.26, 39.1], [3.85, 10.26, 39.1], [0.93, 4.3, 39.03], [3.85, 4.3, 39.03], [0.87, 6.97, 39.02], [3.9, 6.97, 39.02], [5.37, 11.55, 38.27], [2.39, 11.65, 38.27], [5.37, 2.71, 38.12], [2.39, 8.57, 38.12], [3.88, 5.64, 37.34], [0.9, 5.64, 37.34], [5.37, 0.94, 36.65], [2.39, 10.33, 36.64], [5.37, 10.28, 36.6], [2.39, 0.99, 36.6], [2.39, 6.92, 36.52], [5.37, 4.36, 36.52], [2.39, 4.4, 36.47], [5.37, 6.87, 36.47], [3.88, 11.59, 35.81], [0.89, 11.59, 35.8], [2.39, 2.64, 34.99], [5.37, 8.64, 34.99], [2.39, 5.68, 34.82], [5.37, 5.6, 34.82], [0.86, 1.01, 34.13], [3.9, 1.02, 34.13], [0.92, 10.26, 34.12], [3.85, 10.26, 34.13], [0.9, 4.31, 34.09], [3.89, 4.31, 34.09], [0.91, 6.97, 34.09], [3.88, 6.97, 34.09], [5.35, 11.58, 33.29], [2.39, 11.62, 33.32], [5.38, 2.78, 33.13], [2.4, 8.5, 33.14], [5.33, 0.98, 31.66], [2.43, 10.34, 31.69], [5.29, 10.41, 31.61], [2.37, 0.92, 31.72], [3.85, 11.66, 30.82], [0.9, 11.57, 30.89]], "largest_force_eV_per_A": 0.053}, "notes_on_the_results": {"warnings": ["The slab of CaNb₂O₄ carries a field, by which its levels are put 0.33 eV higher at the interface than in its middle. The values are less sure for that.", "Alone, the slab of CaNb₂O₄ has states deep in its gap, as a face that isn't fully reconstructed does. Its bare levels, the dipole and the work may therefore be far from a real surface's, and so may the line-up where the crystals hardly bond."]}, "run_times": ["structure search with the learned potential PET-MAD and D3 (236 atoms): 544 s on 16 vCPUs (AMD EPYC).", "r²SCAN+rVV10 potentials and edges of a bulk crystal in our DFT code, 2 runs (12 to 28 atoms): 6 to 12 s each on 16 vCPUs (AMD EPYC, Intel Xeon).", "HSE06 band edges of a bulk crystal in our DFT code (12 atoms): 13 s on 16 vCPUs (AMD EPYC).", "HSE06 band edges of a bulk crystal in our DFT code (28 atoms): 9 s on 60 vCPUs (AMD EPYC).", "r²SCAN+rVV10 relaxation of a slab in our DFT code, 5 runs (96 to 236 atoms): 360 to 3,083 s each on 16 vCPUs (Intel Xeon).", "r²SCAN+rVV10 single point of a slab in our DFT code, 5 runs (96 to 236 atoms): 77 to 1,022 s each on 16 vCPUs (Intel Xeon)."]}